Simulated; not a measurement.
{"formula": "Sr2Pd2Si", "space_group": "Fdd2", "property": "plasma frequency and Fermi velocity", "method": {"name": "r²SCAN", "program": "The DFT code and BoltzTraP2 26.3.1", "known_error": "In our tests on 28 metals, its plasma frequencies missed the measured ones by 13% in the median and were mostly too high, most of all in the magnets Fe and FeSn, at 1.7 and 2.6 times the measured."}, "notes": ["BoltzTraP2 interpolated the bands from 1144 irreducible k-points. The sums over the Fermi surface are at 300 K, without spin–orbit coupling. The plasma frequency is Drude's, unscreened. All electrons are taken to have one mean free path λ, which isn't calculated. Correlations that make electrons heavier are left out."], "caution": "Some of these results are doubtful; see the notes after them.", "values": {"plasma_frequency_eV": 1.11, "rms_fermi_velocity_1e5_m_per_s": 3.37, "resistivity_times_mean_free_path_1e-16_ohm_m2": 149, "lowest_plasma_frequency_eV": 0.8, "highest_plasma_frequency_eV": 1.54, "resistivity_times_mean_free_path_along_best_axis_1e-16_ohm_m2": 93.0, "resistivity_times_mean_free_path_along_worst_axis_1e-16_ohm_m2": 236}, "structure": {"cell": {"a": 10.34, "b": 15.362, "c": 5.918}, "sites": [["Sr", "16b", 0.083, 0.202, 0], ["Pd", "16b", 0.0939, 0.1284, 0.4942], ["Si", "8a", 0, 0, 0.2861]], "relaxed_in": "r²SCAN", "starting_structure": "a guess, made by putting other elements into another crystal's structure, and relaxing or resizing it with learned potentials"}, "ground_state": {"method": "r²SCAN", "program": "dft", "energy_above_hull_meV_per_atom": 0, "magnetic_order": "none"}, "notes_on_the_results": {"notes": ["The plasma frequency is 1.54 eV along b, 0.85 along a and 0.80 along c, with a root mean square of 1.11. On their own k-mesh, these sums have 0.099 states per eV and atom at the Fermi level.", "The resistivity times λ is 93.0 × 10⁻¹⁶ Ω m² along b, 193 along a and 236 along c, with a harmonic mean of 149.", "In this method it has few carriers, whose number rests on a slight overlap of the bands, so these figures are only rough.", "The remaining notes are on the crystal's structure and ground state.", "Learned potentials relaxed some other structures of this formula and put them higher, and DFT didn't calculate them, so one may still be lower."]}, "run_times": {"this_property": ["r²SCAN single point with band energies, 7 runs (10 atoms, 240 k-points): from 17 s (bands at 70 k-points) to 65 s (bands at 1,144 k-points) on 16 vCPUs (AMD EPYC), summing to 4.6 min.", "BoltzTraP2, band interpolation and Boltzmann transport, 4 runs (10 atoms, 4 bands): from 3 s (70 irreducible k-points) to 9 s (1,144 irreducible k-points) on 4 vCPUs (AMD EPYC), summing to 18 s.", "Together these used 75 vCPU-minutes."]}}